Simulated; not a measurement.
{"series": "Paramagnetic pairs with a vacancy of O in polar orthorhombic HfO₂, at the charge 0", "what_changes": "its partner (a small v is a vacancy)", "about": "These values are gathered from the members' own records, and the series may have further members that aren't given here. A pair of members is compared in the methods that have both. The methods disagree on it if two put it in opposite orders, each by more than any stated margin, and it's otherwise too close to tell if one is within that margin. Signs are counted likewise. A percentage is null where the mean size is within the margin. Agreement between methods doesn't show that they're right.", "quantities": [{"quantity": "the principal hyperfine coupling of ¹⁷⁷Hf, for the shell and along the axis where it's largest in HSE06, in MHz", "methods_and_checks": ["These are calculated by DFT in VASP, in HSE06, a dielectric-dependent PBE0, r²SCAN and PBEsol, all at HSE06's static structure, with no spin–orbit coupling. Even in the hybrids, a small isotropic part can be off by tens of per cent or more for that reason, as each record's tests on radicals show. Each cell has one k-point. For the same spin density a coupling goes as 1/S. Against measured couplings, HSE06's median error in size was 7% for nuclei other than transition-metal guests' own, which passed our check, and 39% for those, which missed it: d³ and d⁵ ions were too small, and the d⁷ and d⁸ ions of Co, Ni and Cu too large."], "members": [{"member": "Al_Hf, S = 1/2", "note": "on site 2 of O's 2 kinds (4 Hf at a mean 2.18 Å in the crystal); its own record has a further note", "HSE06": 171.0, "DD-PBE0": 171.0, "r²SCAN": 168.0}, {"member": "F_O, S = 1/2", "note": "on site 1 of O's 2 kinds (3 Hf at a mean 2.10 Å in the crystal) and site 2 of O's 2 kinds (4 Hf at a mean 2.18 Å in the crystal); its own record has a further note", "HSE06": 80.1, "DD-PBE0": 77.9, "r²SCAN": 84.5}, {"member": "La_Hf, S = 1/2", "note": "on site 1 of O's 2 kinds (3 Hf at a mean 2.10 Å in the crystal); its own record has a further note", "HSE06": 188.0, "DD-PBE0": 188.0}, {"member": "N_O, S = 1/2", "note": "on site 1 of O's 2 kinds (3 Hf at a mean 2.10 Å in the crystal) and site 2 of O's 2 kinds (4 Hf at a mean 2.18 Å in the crystal); its own record has a further note", "HSE06": 269.0, "DD-PBE0": 268.0, "r²SCAN": 272.0, "PBEsol": 262.0}, {"member": "Sc_Hf, S = 1/2", "note": "on site 1 of O's 2 kinds (3 Hf at a mean 2.10 Å in the crystal); its own record has a further note", "HSE06": 140.0, "DD-PBE0": 140.0, "r²SCAN": 141.0}, {"member": "Y_Hf, S = 1/2", "note": "on site 1 of O's 2 kinds (3 Hf at a mean 2.10 Å in the crystal); its own record has a further note", "HSE06": 163.0, "DD-PBE0": 164.0, "r²SCAN": 166.0}]}, {"quantity": "the principal hyperfine coupling of ¹⁷O, for the shell and along the axis where it's largest in HSE06, in MHz", "methods_and_checks": ["These are calculated by DFT in VASP, in HSE06, a dielectric-dependent PBE0, r²SCAN and PBEsol, all at HSE06's static structure, with no spin–orbit coupling. Even in the hybrids, a small isotropic part can be off by tens of per cent or more for that reason, as each record's tests on radicals show. Each cell has one k-point. For the same spin density a coupling goes as 1/S. Against measured couplings, HSE06's median error in size was 7% for nuclei other than transition-metal guests' own, which passed our check, and 39% for those, which missed it: d³ and d⁵ ions were too small, and the d⁷ and d⁸ ions of Co, Ni and Cu too large."], "members": [{"member": "Al_Hf, S = 1/2", "note": "on site 2 of O's 2 kinds (4 Hf at a mean 2.18 Å in the crystal); its own record has a further note", "HSE06": -21.8, "DD-PBE0": -21.7, "r²SCAN": -26.0, "PBEsol": -18.1}, {"member": "F_O, S = 1/2", "note": "on site 1 of O's 2 kinds (3 Hf at a mean 2.10 Å in the crystal) and site 2 of O's 2 kinds (4 Hf at a mean 2.18 Å in the crystal); its own record has a further note", "HSE06": -9.79, "DD-PBE0": -9.71, "r²SCAN": -11.6, "PBEsol": -7.77}, {"member": "La_Hf, S = 1/2", "note": "on site 1 of O's 2 kinds (3 Hf at a mean 2.10 Å in the crystal); its own record has a further note", "HSE06": -29.6, "DD-PBE0": -29.3, "r²SCAN": -33.7, "PBEsol": -25.5}, {"member": "N_O, S = 1/2", "note": "on site 1 of O's 2 kinds (3 Hf at a mean 2.10 Å in the crystal) and site 2 of O's 2 kinds (4 Hf at a mean 2.18 Å in the crystal); its own record has a further note", "HSE06": -22.0, "DD-PBE0": -22.0, "r²SCAN": -24.9, "PBEsol": -19.8}, {"member": "Sc_Hf, S = 1/2", "note": "on site 1 of O's 2 kinds (3 Hf at a mean 2.10 Å in the crystal); its own record has a further note", "HSE06": -23.4, "DD-PBE0": -23.2, "r²SCAN": -26.6, "PBEsol": -20.2}, {"member": "Y_Hf, S = 1/2", "note": "on site 1 of O's 2 kinds (3 Hf at a mean 2.10 Å in the crystal); its own record has a further note", "HSE06": -25.8, "DD-PBE0": -25.6, "r²SCAN": -29.5, "PBEsol": -22.3}], "agreement": {"margin": 1.0, "all methods": {"on_each_member's_sign": {"agree": 6, "disagree": 0}, "on_each_pair's_order": {"agree": 12, "disagree": 1, "too_close_to_tell": 2}}, "DD-PBE0 against HSE06": {"on_each_member's_sign": {"agree": 6, "disagree": 0}, "on_each_pair's_order": {"agree": 14, "disagree": 0, "too_close_to_tell": 1}, "mean_difference": 0.147, "mean_absolute_difference_as_percent_of_the_mean_size": 0.7, "mean_absolute_difference_in_changes_between_members_as_percent_of_their_mean_size": 1.7}, "r²SCAN against HSE06": {"on_each_member's_sign": {"agree": 6, "disagree": 0}, "on_each_pair's_order": {"agree": 13, "disagree": 0, "too_close_to_tell": 2}, "mean_difference": -3.32, "mean_absolute_difference_as_percent_of_the_mean_size": 15.0, "mean_absolute_difference_in_changes_between_members_as_percent_of_their_mean_size": 14.3}, "PBEsol against HSE06": {"on_each_member's_sign": {"agree": 6, "disagree": 0}, "on_each_pair's_order": {"agree": 13, "disagree": 0, "too_close_to_tell": 2}, "mean_difference": 3.12, "mean_absolute_difference_as_percent_of_the_mean_size": 14.1, "mean_absolute_difference_in_changes_between_members_as_percent_of_their_mean_size": 13.5}}}]}